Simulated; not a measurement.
{"formula": "LaCm3O4Cl4", "space_group": "Amm2", "property": "Bader charges", "method": {"name": "r²SCAN, with Bader's analysis of the density", "program": "our DFT code", "known_error": "In our tests on over 100 crystals, our DFT code's and VASP's mean charges of an element differed by 0.01 e in the median, and by about 0.3 e at most, in perchlorates, where our DFT code's match a calculation with all the electrons."}, "notes": ["A Bader charge is not an oxidation state: in a salt it's usually smaller, and in an alloy it also counts how the atoms share the space.", "Our own script averages the atoms' charges, and gives any maximum of the density on a bond between two like atoms of a non-metal or metalloid to those atoms.", "The values leave out spin–orbit coupling.", "The remaining notes are on the crystal's structure and ground state.", "Nearly all the compounds of Cm from which the hull is built are copies of like elements' compounds, so a missing competing phase is likelier than usual.", "The gap in r²SCAN is typically 20 to 30% too narrow, by our tests.", "With spin–orbit coupling a gap in r²SCAN is usually too narrow, so it needn't be nearer the real one than the gap without.", "r²SCAN can choose the wrong magnetic order, or give one to a crystal that really has none."], "values": {"mean_charges_e": {"La": 2.13, "Cm": 2.1, "O": -1.33, "Cl": -0.78}, "mean_basin_volumes_Å3": {"La": 18.5, "Cm": 17.8, "O": 12.1, "Cl": 25.4}}, "structure": {"cell": {"a": 4.023, "b": 8.037, "c": 13.722}, "sites": [["La", "2a", 0, 0, 0], ["Cm", "2a", 0, 0, 0.4953], ["Cm", "4e", 0.5, 0.2501, 0.8231], ["O", "2b", 0.5, 0, 0.4096], ["O", "2b", 0.5, 0, 0.9084], ["O", "4d", 0, 0.2466, 0.4089], ["Cl", "2a", 0, 0, 0.2267], ["Cl", "2a", 0, 0, 0.7259], ["Cl", "4e", 0.5, 0.2458, 0.5958]], "relaxed_in": "r²SCAN", "starting_structure": "a guess, made by putting other elements into another crystal's structure, with its cell estimated from like compounds, by learned potentials and a fit to DFT's volumes"}, "ground_state": {"method": "r²SCAN", "program": "our DFT code", "energy_above_hull_meV_per_atom": 4, "magnetic_order": "antiferromagnetic"}, "run_times": {"this_property": ["Our DFT code, r²SCAN single point with Bader charges (24 atoms, 144 k-points, spin-polarised): 2.0 min on 16 vCPUs (Intel Xeon)."]}}